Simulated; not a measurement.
{"series": "The (100) films of TiN (rock salt), with O on the upper face", "what_changes": "the thickness", "about": "These values are gathered from the members' own records, and the series may have further members that aren't given here. A pair of members is compared in the methods that have both. The methods disagree on it if two put it in opposite orders, each by more than any stated margin, and it's otherwise too close to tell if one is within that margin. Signs are counted likewise. A percentage is null where the mean size is within the margin. Agreement between methods doesn't show that they're right.", "quantities": [{"quantity": "the ballistic conductance per area along [011], in 1/(fΩ m²)", "methods_and_checks": ["Plane-wave DFT in VASP, for perfect, free-standing cuts through the crystal, relaxed in r²SCAN, and scaled to each other method's lattice. The cover has one atom in every 2 repeats of the bare film, or 5.6 per nm². It's perfectly ordered, so it changes the bands but scatters nothing. Its atoms lie 4.2 Å apart, in rows that are 4.2 Å apart and run at 45° to [011] and 0° to [001]. Sizes are nominal. The ballistic conductance counts the open channels at 300 K, and isn't a resistivity. It hasn't been checked against measurements."], "members": [{"member": "0.64 nm, of Ti6N6O", "note": "An atom moved by 0.7 Å from the bare film, so this has partly rebuilt itself, and may no longer have the named faces or the crystal's packing.", "r²SCAN": 0.782, "PBEsol": 0.795, "RPBE": 0.769}, {"member": "1.06 nm, of Ti10N10O", "note": "An atom moved by 0.7 Å from the bare film, so this has partly rebuilt itself, and may no longer have the named faces or the crystal's packing.", "r²SCAN": 0.948, "PBEsol": 0.962, "RPBE": 0.933}], "agreement": {"margin": 0.04, "all methods": {"on_each_member's_sign": {"agree": 2, "disagree": 0}, "on_each_pair's_order": {"agree": 1, "disagree": 0}}, "PBEsol against r²SCAN": {"on_each_member's_sign": {"agree": 2, "disagree": 0}, "on_each_pair's_order": {"agree": 1, "disagree": 0}, "mean_difference": 0.0135, "mean_absolute_difference_as_percent_of_the_mean_size": 1.6, "mean_absolute_difference_in_changes_between_members_as_percent_of_their_mean_size": 0.6}, "RPBE against r²SCAN": {"on_each_member's_sign": {"agree": 2, "disagree": 0}, "on_each_pair's_order": {"agree": 1, "disagree": 0}, "mean_difference": -0.014, "mean_absolute_difference_as_percent_of_the_mean_size": 1.6, "mean_absolute_difference_in_changes_between_members_as_percent_of_their_mean_size": 1.2}}}, {"quantity": "the ballistic conductance per area along [001], in 1/(fΩ m²)", "methods_and_checks": ["Plane-wave DFT in VASP, for perfect, free-standing cuts through the crystal, relaxed in r²SCAN, and scaled to each other method's lattice. The cover has one atom in every 2 repeats of the bare film, or 5.6 per nm². It's perfectly ordered, so it changes the bands but scatters nothing. Its atoms lie 4.2 Å apart, in rows that are 4.2 Å apart and run at 45° to [011] and 0° to [001]. Sizes are nominal. The ballistic conductance counts the open channels at 300 K, and isn't a resistivity. It hasn't been checked against measurements."], "members": [{"member": "0.64 nm, of Ti6N6O", "note": "An atom moved by 0.7 Å from the bare film, so this has partly rebuilt itself, and may no longer have the named faces or the crystal's packing.", "r²SCAN": 0.726, "PBEsol": 0.735, "RPBE": 0.712}, {"member": "1.06 nm, of Ti10N10O", "note": "An atom moved by 0.7 Å from the bare film, so this has partly rebuilt itself, and may no longer have the named faces or the crystal's packing.", "r²SCAN": 0.853, "PBEsol": 0.866, "RPBE": 0.839}], "agreement": {"margin": 0.03, "all methods": {"on_each_member's_sign": {"agree": 2, "disagree": 0}, "on_each_pair's_order": {"agree": 1, "disagree": 0}}, "PBEsol against r²SCAN": {"on_each_member's_sign": {"agree": 2, "disagree": 0}, "on_each_pair's_order": {"agree": 1, "disagree": 0}, "mean_difference": 0.011, "mean_absolute_difference_as_percent_of_the_mean_size": 1.4, "mean_absolute_difference_in_changes_between_members_as_percent_of_their_mean_size": 3.1}, "RPBE against r²SCAN": {"on_each_member's_sign": {"agree": 2, "disagree": 0}, "on_each_pair's_order": {"agree": 1, "disagree": 0}, "mean_difference": -0.014, "mean_absolute_difference_as_percent_of_the_mean_size": 1.8, "mean_absolute_difference_in_changes_between_members_as_percent_of_their_mean_size": 0.0}}}, {"quantity": "the adsorption energy over half a molecule, in eV", "methods_and_checks": ["Plane-wave DFT in VASP, for perfect, free-standing cuts through the crystal, relaxed in r²SCAN, and scaled to each other method's lattice. The cover has one atom in every 2 repeats of the bare film, or 5.6 per nm². It's perfectly ordered, so it changes the bands but scatters nothing. Its atoms lie 4.2 Å apart, in rows that are 4.2 Å apart and run at 45° to [011] and 0° to [001]. Sizes are nominal. The ballistic conductance counts the open channels at 300 K, and isn't a resistivity. It hasn't been checked against measurements."], "members": [{"member": "0.64 nm, of Ti6N6O", "note": "An atom moved by 0.7 Å from the bare film, so this has partly rebuilt itself, and may no longer have the named faces or the crystal's packing.", "r²SCAN": -2.81, "PBEsol": -2.35, "RPBE": -2.44}, {"member": "1.06 nm, of Ti10N10O", "note": "An atom moved by 0.7 Å from the bare film, so this has partly rebuilt itself, and may no longer have the named faces or the crystal's packing.", "r²SCAN": -2.78, "PBEsol": -2.32, "RPBE": -2.42}], "agreement": {"margin": 0.03, "all methods": {"on_each_member's_sign": {"agree": 2, "disagree": 0}, "on_each_pair's_order": {"agree": 0, "disagree": 0, "too_close_to_tell": 1}}, "PBEsol against r²SCAN": {"on_each_member's_sign": {"agree": 2, "disagree": 0}, "on_each_pair's_order": {"agree": 0, "disagree": 0, "too_close_to_tell": 1}, "mean_difference": 0.46, "mean_absolute_difference_as_percent_of_the_mean_size": 16.5, "mean_absolute_difference_in_changes_between_members_as_percent_of_their_mean_size": 0.0}, "RPBE against r²SCAN": {"on_each_member's_sign": {"agree": 2, "disagree": 0}, "on_each_pair's_order": {"agree": 0, "disagree": 0, "too_close_to_tell": 1}, "mean_difference": 0.365, "mean_absolute_difference_as_percent_of_the_mean_size": 13.1, "mean_absolute_difference_in_changes_between_members_as_percent_of_their_mean_size": 33.3}}}]}